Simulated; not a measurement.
{"property": "segregation of a dopant, solute or vacancy to a planar fault", "host": "Ru", "host_structure": "hcp", "fault": "top of the slip by 1/3[1 -1 0 0] on (0 0 0 1)", "guest": "Be on a site of Ru", "series": ["Guests on sites of Ru at the top of the slip by 1/3[1 -1 0 0] on (0 0 0 1) in hcp Ru"], "definition": "A segregation energy is that of the cell with the guest at a site, less that with it at the reference, 9.7 Å from the fault's middle. A negative one means that the fault binds the guest. The crystal has slipped by 0.56 of the vector, where its energy is highest, so a negative one lowers the barrier to slip.", "method": "r²SCAN, with plane waves and PAW, in a fixed periodic cell of 120 sites, in which the faults lie 21 Å apart and the guest 9.4 Å from its images. The learned potential PET-MAD, which knows no charge, relaxed 15 starts, with the guest or its neighbours pushed off each site. r²SCAN relaxed every atom, from each ideal site, keeping each start's symmetry, with each atomic plane's centre held sideways. The plane waves faded out smoothly about a cutoff of 450 eV, with Gaussian smearing of 0.2 eV, and energies are taken to zero width. It was relaxed on 4×4×1 k-points, and its energy is on 7×7×2. The DFT code's search for lower electronic states ran on each final structure, on the coarser mesh, and included magnetic ones. PBEsol and RPBE repeated the main sites as single points on r²SCAN's structures, at 360 and 360 eV. The structures were scaled by 0.996 for PBEsol and 1.011 for RPBE, which brings the pure host to that functional's own volume. There is no spin–orbit coupling, and no vibration or temperature. Neighbours are listed out to 3.22 Å, or to 1.22 times the nearest one's distance if that is more.", "known_errors": "These segregation energies haven't been checked against measurements. Wider or longer cells, or denser k-meshes, moved the energies of ten substitutional solutes in nonmagnetic elemental metals by 0.005 eV (5%) on average, and at most by 0.02. Larger cells weren't tried in compounds. A search with three times the starts and no symmetry changed one of 13 cases drawn at random, none of them an interstitial, by over 0.01 eV. That was Ni in TiN, by 0.06, which can leave its site in several directions. A metal's expansion is an estimate, corrected by the finer mesh's stress and a guessed stiffness, and can differ by 0.05 Å from its relaxed structure's.", "doubts": ["Some of these results are doubtful; see the notes after them."], "segregation_energy_on_the_site_nearest_the_fault's_middle_eV": {"r2SCAN": -0.458, "PBEsol": -0.464, "RPBE": -0.415}, "agreement": "The methods agree on the sign. They span 0.049, or 11% of their mean size.", "sites": [{"height_ang": -1.15, "segregation_energy_eV": {"r2SCAN": -0.458, "PBEsol": -0.464, "RPBE": -0.415}, "r2SCAN": {"without_the_guest": {"neighbours_ang": "3 Ru at 2.618, 2 Ru at 2.673, 6 Ru at 2.704, 1 Ru at 3.219", "bader_charge_e": -0.02}, "neighbours_ang": "4 Ru at 2.589, 1 Ru at 2.606, 4 Ru at 2.685, 2 Ru at 2.750", "move_off_the_site_ang": 0.01, "bader_charge_e": 1.37, "segregation_on_the_coarser_mesh_eV": -0.395}}, {"height_ang": -3.25, "segregation_energy_eV": {"r2SCAN": 0.03, "PBEsol": 0.034, "RPBE": 0.025}, "r2SCAN": {"without_the_guest": {"neighbours_ang": "3 Ru at 2.618, 3 Ru at 2.633, 6 Ru at 2.704", "bader_charge_e": 0.02}, "neighbours_ang": "1 Ru at 2.581, 2 Ru at 2.596, 2 Ru at 2.611, 3 Ru at 2.636, 2 Ru at 2.684, 2 Ru at 2.740", "move_off_the_site_ang": 0.06, "bader_charge_e": 1.45, "segregation_on_the_coarser_mesh_eV": 0.062}}, {"height_ang": -5.37, "segregation_energy_eV": {"r2SCAN": 0.044}, "r2SCAN": {"without_the_guest": {"neighbours_ang": "3 Ru at 2.633, 3 Ru at 2.654, 6 Ru at 2.704", "bader_charge_e": 0.0}, "neighbours_ang": "3 Ru at 2.617, 2 Ru at 2.634, 1 Ru at 2.641, 2 Ru at 2.683, 2 Ru at 2.693, 2 Ru at 2.702", "move_off_the_site_ang": 0.03, "bader_charge_e": 1.41, "segregation_on_the_coarser_mesh_eV": 0.081}}, {"height_ang": -7.52, "segregation_energy_eV": {"r2SCAN": -0.056}, "r2SCAN": {"without_the_guest": {"neighbours_ang": "3 Ru at 2.643, 3 Ru at 2.654, 6 Ru at 2.704", "bader_charge_e": -0.01}, "neighbours_ang": "3 Ru at 2.630, 2 Ru at 2.637, 1 Ru at 2.642, 6 Ru at 2.695", "move_off_the_site_ang": 0.0, "bader_charge_e": 1.4, "segregation_on_the_coarser_mesh_eV": -0.041}}, {"height_ang": 9.65, "role": "the reference", "stands_at_eV": 0.0, "r2SCAN": {"without_the_guest": {"neighbours_ang": "3 Ru at 2.636, 3 Ru at 2.643, 6 Ru at 2.704", "bader_charge_e": 0.0}, "neighbours_ang": "3 Ru at 2.625, 3 Ru at 2.632, 4 Ru at 2.688, 2 Ru at 2.692", "move_off_the_site_ang": 0.01, "bader_charge_e": 1.42}}], "change_in_the_fault's_energy_for_each_percent_of_those_sites_mJ_per_m2": {"about": "It's an estimate for dilute guests spread at random, with no segregation. One part sums the energies on the 6 atomic planes of Ru nearest the fault, and is uncertain by about 8.5, from the reference alone. The other is from the fault's own stress, as each per cent changes the lattice by −0.073%, taken as alike along all axes.", "r2SCAN": -20.1, "its_parts": {"from_the_sites": -19.4, "from_the_lattice": -0.7}}, "relaxation_volume_at_the_reference_from_the_cell's_pressure_r2SCAN_ang3": -3.0, "clean_fault_r2SCAN": {"energy_mJ_per_m2": 1026, "expansion_along_the_normal_ang": 0.11, "volume_for_each_site_ang3": 13.57}, "perfect_crystal_r2SCAN": {"space_group": "P6_3/mmc (194)", "unstrained_cell_to_which_the_indices_refer": {"a_ang": 2.704, "b_ang": 2.704, "c_ang": 4.263, "alpha": 90.0, "beta": 90.0, "gamma": 120.0}, "bulk_modulus_at_fixed_shape_and_sites_GPa": 338}, "structures_r2SCAN": {"about": "The atoms are those nearest the guest, in Å from it, with z along the fault's normal.", "cell_ang": [[8.113, -4.684, 0.0], [0.0, 9.368, 0.0], [0.0, 0.874, 21.427]], "at_a_height_of_-1.15_ang": ["Be 0.000 0.000 0.000", "Ru -1.331 -0.779 -2.078", "Ru 1.331 -0.779 -2.078", "Ru -1.325 0.080 2.222", "Ru 1.325 0.080 2.222", "Ru 0.000 1.537 -2.105", "Ru -1.346 -2.322 0.051", "Ru 1.346 -2.322 0.051", "Ru 1.356 2.318 0.026", "Ru -1.356 2.318 0.026", "Ru 2.750 -0.013 -0.010", "Ru -2.750 -0.013 -0.010", "Ru 0.000 -2.283 2.310", "Ru 0.000 2.424 2.298", "Ru 2.696 1.546 -2.091", "Ru -2.696 1.546 -2.091", "Ru 0.000 -3.124 -2.071", "Ru 0.000 -0.009 -4.201", "Ru -2.715 -2.257 2.319", "Ru 2.715 -2.257 2.319", "Ru 2.703 2.425 2.308", "Ru -2.703 2.425 2.308", "Ru 0.000 0.860 4.382", "Ru -1.351 3.889 -2.093", "Ru -2.699 -3.131 -2.090", "Ru 2.699 -3.131 -2.090", "Ru 0.000 4.658 0.011", "Ru 4.050 2.322 0.007", "Ru -4.050 2.322 0.007", "Ru -1.347 -1.473 4.404"], "at_the_reference": ["Be 0.000 0.000 0.000", "Ru 1.334 0.766 -2.127", "Ru -1.334 0.766 -2.127", "Ru 0.000 -1.544 -2.125", "Ru 1.331 0.766 2.137", "Ru -1.331 0.766 2.137", "Ru 0.000 -1.539 2.136", "Ru 1.337 2.330 0.009", "Ru -1.337 2.330 0.009", "Ru 2.690 -0.011 0.010", "Ru -2.690 -0.011 0.010", "Ru -1.352 -2.328 0.011", "Ru 1.352 -2.328 0.011", "Ru -2.702 -1.562 -2.115", "Ru 2.702 -1.562 -2.115", "Ru 0.000 3.120 -2.116", "Ru 0.000 3.117 2.126", "Ru -2.701 -1.562 2.127", "Ru 2.701 -1.562 2.127", "Ru 0.000 -0.004 4.247", "Ru 0.000 -0.004 -4.248", "Ru -2.704 3.120 -2.116", "Ru 4.055 0.777 -2.118", "Ru -4.055 0.777 -2.118", "Ru -1.352 -3.907 -2.118", "Ru 1.352 -3.907 -2.118", "Ru 2.705 3.120 2.129", "Ru -2.705 3.120 2.129", "Ru 1.352 -3.908 2.130", "Ru 4.055 2.338 0.011"]}, "notes_on_the_results": {"doubts": ["The two farthest sites differ by 0.056 eV, or 12% of the largest energy near the fault, so the reference is that uncertain."]}, "run_times": ["r²SCAN relaxation of the perfect crystal, in the DFT code (2 atoms): 19 s on 8 vCPUs (AMD EPYC).", "r²SCAN single points of the perfect crystal, in the DFT code (10 atoms): 38 s on 8 vCPUs (AMD EPYC).", "r²SCAN relaxations and single points along a slip, in the DFT code, 2 runs (10 atoms): 110 to 1,107 s each on 16 vCPUs (AMD EPYC).", "a search of a guest's sites and forms on the learned potential PET-MAD (120 atoms): 81 s on 16 vCPUs (AMD EPYC).", "r²SCAN runs of the wide cell without a guest, in the DFT code, 2 runs (120 atoms): 477 to 1,197 s each on 16 vCPUs (AMD EPYC, Intel Xeon).", "r²SCAN relaxation and single point of a guest at one site, in the DFT code, 5 runs (120 atoms): 2,103 to 2,874 s each on 16 vCPUs (AMD EPYC).", "PBEsol search for the perfect crystal's volume, in the DFT code (2 atoms): 7 s on 8 vCPUs (AMD EPYC).", "PBEsol single points on r²SCAN's structures, in the DFT code, 3 runs (120 atoms): 749 to 1,230 s each on 16 vCPUs (AMD EPYC, Intel Xeon).", "RPBE search for the perfect crystal's volume, in the DFT code (2 atoms): 9 s on 8 vCPUs (AMD EPYC).", "RPBE single points on r²SCAN's structures, in the DFT code, 3 runs (120 atoms): 899 to 1,064 s each on 16 vCPUs (AMD EPYC)."]}